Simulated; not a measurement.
{"formula": "Zr5MnBi3", "space_group": "P-62m", "property": "orbital make-up of the electronic states", "method": {"name": "r²SCAN, with Löwdin's projections of the states", "program": "our DFT code", "known_error": "In our tests on 61 crystals, our DFT code and VASP agreed within 0.05 eV on a centre and 1 point on a share nine times in ten, but another choice of orbitals often changes a share by 10 to 60% of itself, and typically moves a centre by 0.1 eV, or by 0.3 for an early metal's d and 0.7 for a metal's p."}, "notes": ["Our DFT code projects the states on free atoms' orbitals, made orthogonal by Löwdin's method, and our own script averages over energy, so counts and shares are approximate.", "A shell's centre is the mean energy of the middle 80% of its filled states, over all its element's atoms, and its marks are the means around their 10% and 90% points. Its count includes its share of the bonds, so a formally empty shell has one too.", "Energies are from the Fermi level, and states are counted down to −12 eV, or −17 for Zr 4d, Bi 6s and Bi 6p. A shell may have gaps between its marks, so its centre is a mean and needn't be a level. Weight in a distant band can pull a mark far out, and the centre too.", "Densities of states are of both spins, and are converged to about 5%, except beside narrow peaks and in dips. Those at the Fermi level are averaged over about 0.1 eV, so beside a steep edge they take in its tail.", "The rest of the states lies in shells that aren't named, such as most elements' outer s, or in no orbital, as between the atoms. Most metals' empty p shells aren't projected on, so their neighbours' counts and shares take in part of that weight.", "These states are calculated without spin–orbit coupling, which would split Bi 6p.", "The remaining notes are on the crystal's structure and ground state.", "r²SCAN can give a metal moments that are too large, or that the real one lacks, and can choose the wrong order."], "structure": {"cell": {"a": 8.869, "c": 5.899}, "sites": [["Zr", "3f", 0.2468, 0, 0], ["Zr", "3g", 0.7153, 0, 0.5], ["Zr", "4h", "1/3", "2/3", 0.2531], ["Mn", "2e", 0, 0, 0.2892], ["Bi", "3f", 0.6062, 0, 0], ["Bi", "3g", 0.3715, 0, 0.5]], "relaxed_in": "r²SCAN", "starting_structure": "a guess, made by putting other elements into a known structure and scaling its cell"}, "values": {"filled_shells": {"Zr 4d": {"electrons_per_atom": 3.3, "centre_eV": -1.85, "lower_mark_eV": -5.1, "upper_mark_eV": -0.4}, "Mn 3d": {"electrons_per_atom": 5.6, "centre_eV": -2.75, "lower_mark_eV": -3.8, "upper_mark_eV": -0.8}, "Bi 6s": {"electrons_per_atom": 1.6, "centre_eV": -11.82, "lower_mark_eV": -12.5, "upper_mark_eV": -9.8}, "Bi 6p": {"electrons_per_atom": 3.5, "centre_eV": -3.64, "lower_mark_eV": -5.3, "upper_mark_eV": -1.9}}, "states_at_the_fermi_level_per_eV_per_atom": 0.54, "mean_states_per_eV_per_atom_in_ranges_from_the_fermi_level": {"−1.5 to 0 eV": 0.78, "−0.3 to 0 eV": 0.57, "0 to 0.3 eV": 0.74, "0 to 1.5 eV": 0.73}, "shares_at_the_fermi_level_percent": {"Zr 4d": 68, "Mn 3d": 19, "Bi 6p": 4, "Bi 6s": 1, "the rest": 9}, "states_at_the_fermi_level_per_eV_per_atom_of_its_element": {"Zr 4d": 0.66, "Mn 3d": 0.91, "Bi 6s": 0.012, "Bi 6p": 0.066}}, "ground_state": {"method": "r²SCAN", "program": "our DFT code", "energy_above_hull_meV_per_atom": 49, "magnetic_order": "antiferromagnetic"}, "notes_on_the_results": {"notes": ["Within 1.5 eV of the Fermi level the density of states, per eV and atom and averaged over about 0.1 eV, is highest (1.16) at −0.50 eV. It stays above half of that from −1.33 to −0.18 eV. Within 1.5 eV of the Fermi level it is lowest (0.48) at +0.55 eV.", "The remaining notes are on the crystal's structure and ground state.", "The crystal's relaxation began in space group P6_3/mcm with 18 atoms in the primitive cell, and didn't keep that symmetry.", "Against the structure on which the magnetic orders were first compared, the lowest one's relaxation shifts atoms by up to 0.23 Å."]}, "run_times": {"this_property": ["Our DFT code, r²SCAN single point with density of states (36 atoms, 75 k-points, 486-point k-mesh for the density of states, spin-polarised): 5.7 min on 16 vCPUs (AMD EPYC)."]}}